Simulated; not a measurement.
{"series": "The Σ9 (771)/(-5-57)[1-10] asymmetric tilt boundary in diamond crystals", "what_changes": "the crystal", "about": "These values are gathered from the members' own records, and the series may have further members that aren't given here. A pair of members is compared in the methods that have both. The methods disagree on it if two put it in opposite orders, each by more than any stated margin, and it's otherwise too close to tell if one is within that margin. Signs are counted likewise. A percentage is null where the mean size is within the margin. Agreement between methods doesn't show that they're right.", "quantities": [{"quantity": "the boundary's energy, in J/m²", "methods_and_checks": ["DFT at 0 K in the DFT code, on the lowest form that a search with potentials found, but for any that was set aside. r²SCAN relaxed it, and HSE06 and PBEsol are single points, scaled to their own bulk volumes. The parted faces keep the boundary's repeat, with no larger reconstruction, and may keep part of the boundary. A larger repeat or a further search may find a weaker cut. Our energies of semiconductors' boundaries have no lab check, as we found no usable measurement in Si or Ge."], "members": [{"member": "C", "note": "Few or none of the search's random starts led straight to this form, so a lower one may well exist.", "r²SCAN": 2.904, "HSE06": 2.982, "PBEsol": 2.778}, {"member": "Ge", "note": "Few or none of the search's random starts led straight to this form, so a lower one may well exist.", "r²SCAN": 0.439, "HSE06": 0.433, "PBEsol": 0.355}, {"member": "Si", "note": "Few or none of the search's random starts led straight to this form, so a lower one may well exist. The grains are distorted even in their middles (an atom's neighbours lie up to 0.17 Å from their places), so the two boundaries interact. ", "r²SCAN": 0.524, "HSE06": 0.514, "PBEsol": 0.439}], "agreement": {"margin": 0.02, "all methods": {"on_each_member's_sign": {"agree": 3, "disagree": 0}, "on_each_pair's_order": {"agree": 3, "disagree": 0}}, "HSE06 against r²SCAN": {"on_each_member's_sign": {"agree": 3, "disagree": 0}, "on_each_pair's_order": {"agree": 3, "disagree": 0}, "mean_difference": 0.0207, "mean_absolute_difference_as_percent_of_the_mean_size": 2.4, "mean_absolute_difference_in_changes_between_members_as_percent_of_their_mean_size": 3.6}, "PBEsol against r²SCAN": {"on_each_member's_sign": {"agree": 3, "disagree": 0}, "on_each_pair's_order": {"agree": 3, "disagree": 0}, "mean_difference": -0.0983, "mean_absolute_difference_as_percent_of_the_mean_size": 7.6, "mean_absolute_difference_in_changes_between_members_as_percent_of_their_mean_size": 1.7}}}, {"quantity": "the work of separation, in J/m²", "methods_and_checks": ["DFT at 0 K in the DFT code, on the lowest form that a search with potentials found, but for any that was set aside. r²SCAN relaxed it, and HSE06 and PBEsol are single points, scaled to their own bulk volumes. The parted faces keep the boundary's repeat, with no larger reconstruction, and may keep part of the boundary. A larger repeat or a further search may find a weaker cut. Our energies of semiconductors' boundaries have no lab check, as we found no usable measurement in Si or Ge."], "members": [{"member": "C", "note": "Few or none of the search's random starts led straight to this form, so a lower one may well exist.", "r²SCAN": 6.99, "HSE06": 7.6, "PBEsol": 7.61}, {"member": "Ge", "note": "Few or none of the search's random starts led straight to this form, so a lower one may well exist.", "r²SCAN": 2.0, "HSE06": 1.94, "PBEsol": 1.83}, {"member": "Si", "note": "Few or none of the search's random starts led straight to this form, so a lower one may well exist. The grains are distorted even in their middles (an atom's neighbours lie up to 0.17 Å from their places), so the two boundaries interact. ", "r²SCAN": 2.75, "HSE06": 2.8, "PBEsol": 2.66}], "agreement": {"margin": 0.04, "all methods": {"on_each_member's_sign": {"agree": 3, "disagree": 0}, "on_each_pair's_order": {"agree": 3, "disagree": 0}}, "HSE06 against r²SCAN": {"on_each_member's_sign": {"agree": 3, "disagree": 0}, "on_each_pair's_order": {"agree": 3, "disagree": 0}, "mean_difference": 0.2, "mean_absolute_difference_as_percent_of_the_mean_size": 6.1, "mean_absolute_difference_in_changes_between_members_as_percent_of_their_mean_size": 13.4}, "PBEsol against r²SCAN": {"on_each_member's_sign": {"agree": 3, "disagree": 0}, "on_each_pair's_order": {"agree": 3, "disagree": 0}, "mean_difference": 0.12, "mean_absolute_difference_as_percent_of_the_mean_size": 7.5, "mean_absolute_difference_in_changes_between_members_as_percent_of_their_mean_size": 15.8}}}, {"quantity": "the excess volume, in Å³/Å²", "methods_and_checks": ["DFT at 0 K in the DFT code, on the lowest form that a search with potentials found, but for any that was set aside. r²SCAN relaxed it, and HSE06 and PBEsol are single points, scaled to their own bulk volumes. The parted faces keep the boundary's repeat, with no larger reconstruction, and may keep part of the boundary. A larger repeat or a further search may find a weaker cut. Our energies of semiconductors' boundaries have no lab check, as we found no usable measurement in Si or Ge."], "members": [{"member": "C", "note": "Few or none of the search's random starts led straight to this form, so a lower one may well exist.", "r²SCAN": 0.14}, {"member": "Ge", "note": "Few or none of the search's random starts led straight to this form, so a lower one may well exist.", "r²SCAN": 0.1}, {"member": "Si", "note": "Few or none of the search's random starts led straight to this form, so a lower one may well exist. The grains are distorted even in their middles (an atom's neighbours lie up to 0.17 Å from their places), so the two boundaries interact. ", "r²SCAN": 0.12}]}]}